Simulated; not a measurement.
{"property": "energy of slip along a plane", "host": "GaAs", "host_structure": "zinc-blende", "slip": "slip by 1/6[1 1 -2] on (1 1 1), in the glide set", "condition": "2×10²⁰ free electrons per cm³", "series": ["The slip by 1/6[1 1 -2] on (1 1 1), in the glide set in zinc-blende GaAs, by free carriers"], "definition": "It's the generalised stacking-fault energy: the excess over the perfect crystal, for each unit of area, as the crystal above a plane slips on that below. Its highest value is the unstable fault energy, and isn't a dislocation's Peierls barrier. On the straight path the atoms and the cell relax only along the normal. No atom relaxes along the vector, and the plane keeps its smallest cell, so a lower route may exist. The carriers have a uniform background of opposite charge in place of dopants, in the neutral crystal's lattice. The smearing weakens their binding, and a deep level can draw only on the carriers of this short cell.", "method": "r²SCAN, with plane waves and PAW, in a leaning periodic cell of 14 atoms with no vacuum, and one slip plane in its 23 Å. The learned potential PET-MAD mapped 99 shifts, up to 0.8 Å to either side of the straight path, in the unstrained neutral crystal. It found no route over 4% lower, and r²SCAN's top fell by under 2% when it was shaken and freed sideways. The plane waves faded out smoothly about a cutoff of 390 eV, with Gaussian smearing of 0.1 eV, and energies are taken to zero width. It was relaxed on 9×9×1 (generalised) k-points, and its energy is on 20×20×2 (generalised). The DFT code's search for lower electronic states ran on each final structure, and included magnetic ones. HSE06, PBEsol and LDA repeated the highest points and the end as single points on r²SCAN's structures, at 300, 300 and 300 eV. The structures were scaled by 0.999 for PBEsol and 0.989 for LDA, which brings the pure host to that functional's own volume. HSE06 took the coarser mesh, and its energies add r²SCAN's change from that to the finer one. There is no spin–orbit coupling, and no vibration or temperature. Neighbours are listed out to 2.99 Å, or to 1.22 times the nearest one's distance if that is more.", "known_errors": "The energy of slip hasn't been checked against measurements. Cells half as long again moved six curves' tops by 0.3% on average. A search on a wider grid, with about four times the points, found no lower unbroken path for any of 20 curves drawn at random. The effect of strain or of carriers hasn't been checked against measurements.", "geometry_r2SCAN": {"vector_in_the_printed_cells_ang": [2.004, 1.157, 0.0], "its_length_ang": 2.314, "gap_between_the_atomic_planes_ang": 0.818}, "straight_path": {"highest_energy_mJ_per_m2": {"r2SCAN": 1329, "HSE06": 1341, "PBEsol": 1300, "LDA": 1364}, "agreement": "The methods agree on the sign. They span 64, or 5% of their mean size.", "its_share_of_the_vector": 0.5, "steepest_slope_r2SCAN_GPa": 18.74, "curve_r2SCAN": {"share_of_the_vector": [0.1, 0.2, 0.3, 0.4, 0.5, 0.6, 0.7, 0.8, 0.9, 1.0], "energy_mJ_per_m2": [211, 628, 1006, 1246, 1329, 1259, 1032, 666, 261, 52.8], "restoring_stress_GPa": [15.81, 18.38, 13.68, 6.94, 0.28, -6.38, -13.15, -17.84, -15.48, 0.0], "expansion_along_the_normal_ang": [0.05, 0.12, 0.19, 0.24, 0.26, 0.24, 0.2, 0.12, 0.06, 0.02], "shortest_distance_across_the_plane_ang": ["As–Ga 2.37", "As–Ga 2.33", "As–Ga 2.31", "As–Ga 2.31", "As–Ga 2.31", "As–Ga 2.31", "As–Ga 2.31", "As–Ga 2.33", "As–Ga 2.37", "As–Ga 2.46"]}, "at_the_highest_point_r2SCAN": {"on_the_coarser_mesh_mJ_per_m2": 1324, "nearest_inequivalent_atoms": [{"element": "As", "height_ang": -3.81, "neighbours_ang": "1 Ga at 2.448, 3 Ga at 2.455", "bader_charge_e": -0.76}, {"element": "Ga", "height_ang": -2.99, "neighbours_ang": "1 As at 2.419, 3 As at 2.455", "bader_charge_e": 0.79}, {"element": "As", "height_ang": -0.57, "neighbours_ang": "2 Ga at 2.306, 1 Ga at 2.419", "bader_charge_e": -0.82}, {"element": "Ga", "height_ang": 0.57, "neighbours_ang": "2 As at 2.306, 1 As at 2.426", "bader_charge_e": 0.75}, {"element": "As", "height_ang": 3.0, "neighbours_ang": "1 Ga at 2.426, 3 Ga at 2.454", "bader_charge_e": -0.76}, {"element": "Ga", "height_ang": 3.81, "neighbours_ang": "4 As at 2.453", "bader_charge_e": 0.77}], "cell_ang": [[4.008, 0.0, 0.0], [2.004, 3.471, 0.0], [-1.002, 1.735, 23.162]], "atoms_ang": ["Ga 2.004 1.157 0.340", "As 2.004 1.157 2.789", "Ga 4.008 2.314 3.615", "As 4.008 2.314 6.063", "Ga 2.004 3.471 6.883", "As 2.004 3.471 9.302", "Ga 3.006 1.735 10.443", "As 3.006 1.735 12.869", "Ga 1.002 2.892 13.685", "As 1.002 2.892 16.135", "Ga 3.006 4.049 16.957", "As 3.006 4.049 19.407", "Ga 3.006 1.735 20.229", "As 3.006 1.735 22.678"]}}, "energy_at_the_straight_path's_end_mJ_per_m2": {"r2SCAN": 52.8, "HSE06": 45.1, "PBEsol": 48.5, "LDA": 51.1}, "perfect_crystal_r2SCAN": {"space_group": "F-43m (216)", "unstrained_cell_to_which_the_indices_refer": {"a_ang": 5.668, "b_ang": 5.668, "c_ang": 5.668, "alpha": 90.0, "beta": 90.0, "gamma": 90.0}, "bulk_modulus_at_fixed_shape_and_sites_GPa": 72, "unstrained_gap_eV": 0.96, "atoms": [{"element": "Ga", "neighbours_ang": "4 As at 2.454", "bader_charge_e": 0.76}, {"element": "As", "neighbours_ang": "4 Ga at 2.454", "bader_charge_e": -0.77}]}, "run_times": ["r²SCAN relaxation of the perfect crystal, in the DFT code (2 atoms): 9 s on 8 vCPUs (AMD EPYC).", "a search of paths of slip on the learned potential PET-MAD (8 atoms): 17 s on 16 vCPUs (Intel Xeon).", "r²SCAN single points of the perfect crystal, in the DFT code (14 atoms): 73 s on 8 vCPUs (AMD EPYC).", "r²SCAN relaxations and single points along a slip, in the DFT code, 2 runs (14 atoms): 160 to 685 s each on 16 vCPUs (AMD EPYC).", "HSE06 single points on r²SCAN's structures, in the DFT code (14 atoms): 210 s on 16 vCPUs (AMD EPYC).", "PBEsol search for the perfect crystal's volume, in the DFT code (2 atoms): 3 s on 8 vCPUs (AMD EPYC).", "PBEsol single points on r²SCAN's structures, in the DFT code (14 atoms): 124 s on 16 vCPUs (AMD EPYC).", "LDA search for the perfect crystal's volume, in the DFT code (2 atoms): 4 s on 8 vCPUs (AMD EPYC).", "LDA single points on r²SCAN's structures, in the DFT code (14 atoms): 75 s on 16 vCPUs (AMD EPYC)."]}